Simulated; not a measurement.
{"property": "local vibrational modes of a defect", "host": "β-Si₃N₄", "formula": "Si3N4", "defect": "Mg on a site of Si paired with P on a site of Si", "symbol": "Mg_Si–P_Si", "charge": "-1", "space_group_of_the_host": "P6_3/m", "series": ["Local modes of P on a site of Si paired with another defect, in β-Si₃N₄", "Local modes of Mg_Si–P_Si in β-Si₃N₄, by charge", "Local modes of Mg_Si–P_Si(-1) across hosts"], "method": "Every value is calculated by DFT, and not measured, in the plane-wave PAW program VASP 6.6.1, and is in the meta-GGA r²SCAN unless it's under another method's name. The cell has 84 sites, on the lattice of r²SCAN in our DFT code, with one mean-value k-point, a cutoff of 500 eV and the PAW files Mg, N_GW_new, P_GW and Si. Its charge has a uniform background, and its forces no correction for that. Each run began with a rough one in PBEsol, from neutral atoms, whose mismatch in charge can set off a BRMIX warning there. The form and spin that it starts from were the lowest at this charge in HSE06, in a search of many sites, shapes and spins in our DFT code, on an earlier build, in which this charge is stable for some Fermi levels. That leaves out states whose carrier spreads into the host's bands. Such a search misses a lower form in about 4% of cases. r²SCAN relaxed that start, and moved the light atom (P#1) by ±0.02 Å along three axes. The other force constants began as the perfect supercell's in r²SCAN, with guessed springs for new bonds. Those that a local mode needs were then calculated, by further moves along it, until at least 95% of it lay along calculated moves. That analysis is by our own code. To compare methods, the screened hybrid HSE06 and the GGAs PBEsol and RPBE were each set to relax the defect in that cell, and to move it there along the highest of those modes, up to three (only the highest of a degenerate set), allowing for a small change in their shape. All keep that one lattice. Each method's own would change its values. There is no dispersion term, spin–orbit coupling, temperature or zero-point expansion of the lattice.", "lab_check": "For modes of heavier atoms, r²SCAN passed a check against 45 measured lines in semiconductors, with none in an oxide. It found no mode for one. Its harmonic values of the rest were 2.0% off on average and 9% at worst, and its changes between defects in one host were 8% off, with the right sign in 269 of the 270 that were over 3%. HSE06 was about 2% off, and PBEsol and RPBE 3 to 4% too low. Over both H and heavier atoms, 45 isotope shifts were 4.6% off. Most of the measured lines were read in abstracts, reviews and tables, and no mode in a gap of the host's bands was among them.", "known_error": "In 95 defects in oxides, nitrides and other crystals with wide gaps, a cell of about twice this size changed local modes by 0.5% on average and 2.6% at most, but for one that relaxed otherwise. A 2×2×2 k-mesh changed those of about 120 defects by 0.2% on average and 3% at most. Harder PAW files at 950 eV changed 115 defects' modes by 0.5% on average and 7% at most. Moving every atom changed three defects' by at most 0.2%. A mode near a band's edge can count as local in one cell and not in another, and one can be missed if it's weakly localised, above all in a gap, or if it lies mostly on a displaced neighbour. Under 1,000 cm⁻¹ HSE06's values, which come from its forces, are now and then rough. ", "definitions": "A local mode here lies outside the perfect crystal's phonon bands (over 1% above their top, or in a gap and 2.5% clear of them), and has at least 30% of its kinetic energy on the light atoms and their neighbours. The defect's other atoms may have modes of their own, which are given apart, and only where they were calculated and lie over 2% above the bands. The point group is that of the atoms within about 3 Å of the defect, to 0.05 Å. Modes that it makes degenerate are given as one, at their mean, since the cell's shape and its k-points can split them, and can lower the point group too. Wavenumbers are harmonic unless they're called anharmonic, and are for each element's commonest isotope. Whether a mode shows in infrared absorption or Raman scattering isn't calculated. A light atom's force constants and own wavenumbers are with every other atom held, along its three principal axes, and aren't lines of a spectrum. Its quartiles are those of the wavenumbers among which its kinetic energy along that axis is shared once all atoms move. Inside the host's bands these are rough, since they rest mostly on the perfect crystal's force constants, and are no sharp lines. A small v is a vacancy.", "notes": ["The partly guessed force constants suggest a further mode above the host's bands, on the defect's other atoms. It wasn't calculated, and may be false."], "structure_in_r²SCAN": {"shape": "One P lies on a 4-fold site of Si, with 4 N at 1.57 to 1.68 Å. One Mg lies on a 4-fold site of Si, with 4 N at 1.93 to 1.98 Å. Those two atoms are 2.94 Å apart.", "point_group": "C1", "atoms_Å": {"P#1": "0.000 0.000 0.000", "N#2": "0.013 0.999 -1.210", "N#3": "-0.015 0.867 1.424", "N#4": "1.323 -1.022 -0.010", "N#5": "-1.347 -1.002 -0.013", "Mg#6": "0.061 0.028 -2.936", "N#7": "0.039 1.053 -4.574", "Si#8": "-0.202 2.670 -1.420", "Si#9": "-2.189 -1.513 1.447"}, "largest_force_left_eV/Å": 0.009}, "electrons_in_r²SCAN": {"net_spin_μB": 0, "least_gap_within_one_spin_at_the_k_point_eV": 5.09, "energies_of_other_net_spins_above_it_unrelaxed_eV": {"2 μB": 5.27}}, "top_of_the_host's_phonon_bands_in_r²SCAN": "1121 cm⁻¹, from the force constants of a perfect cell of 168 sites. Those lack the long-range field of the longest longitudinal optical waves, which may lie higher, or in a gap. Without that field a gap among the optical bands can also close, and a mode in it then isn't listed.", "local_modes": [{"r²SCAN_wavenumber_cm⁻¹": 1214, "degeneracy": 1, "lies": "8% above the host's phonon bands", "motion": "It's mostly a motion of other atoms, with under a tenth of its kinetic energy on P#1.", "shares_of_its_kinetic_energy": {"N#2": 0.42, "N#7": 0.27, "P#1": 0.09}, "moves_for_a_longest_of_1": {"P#1": "0.01 -0.21 0.23", "N#2": "-0.03 0.81 -0.59", "N#5": "-0.06 -0.04 0.03", "N#7": "-0.04 0.71 0.36", "Si#8": "0.01 -0.12 0.06", "Si#9": "0.04 0.06 -0.03"}, "changes_of_bonds_with_those_moves": {"P#1–N#2": 1.28}, "by_method_cm⁻¹": {"r²SCAN": 1214, "HSE06": 1221, "PBEsol": 1199, "RPBE": 1205}, "methods'_range_as_%_of_their_mean": 1.8}, {"r²SCAN_wavenumber_cm⁻¹": 1197, "degeneracy": 1, "lies": "7% above the host's phonon bands", "motion": "It's mostly a motion of other atoms, with under a tenth of its kinetic energy on P#1.", "shares_of_its_kinetic_energy": {"N#7": 0.4, "N#2": 0.28, "P#1": 0.06}, "moves_for_a_longest_of_1": {"P#1": "-0.02 -0.18 0.19", "N#2": "-0.02 0.69 -0.48", "N#3": "0.00 0.08 0.03", "N#4": "0.07 -0.04 0.00", "N#7": "0.06 -0.91 -0.41", "Si#8": "0.02 -0.11 -0.01"}, "changes_of_bonds_with_those_moves": {"P#1–N#2": 1.07, "P#1–N#5": -0.1}, "by_method_cm⁻¹": {"r²SCAN": 1197, "HSE06": 1203, "PBEsol": 1182, "RPBE": 1188}, "methods'_range_as_%_of_their_mean": 1.8}, {"r²SCAN_wavenumber_cm⁻¹": 823, "degeneracy": 1, "lies": "in the gap between the host's phonon bands, from 735 to 854 cm⁻¹", "shares_of_its_kinetic_energy": {"N#5": 0.26, "N#2": 0.21, "P#1": 0.14, "Si#8": 0.05, "N#4": 0.03, "Si#9": 0.02}, "moves_for_a_longest_of_1": {"P#1": "0.11 0.10 0.47", "N#2": "0.05 -0.60 -0.67", "N#3": "0.05 -0.11 0.00", "N#4": "-0.05 -0.29 -0.14", "N#5": "-0.41 -0.30 -0.86", "Mg#6": "0.00 0.14 0.07", "N#7": "0.02 -0.07 0.13", "Si#8": "-0.05 0.31 0.00", "Si#9": "0.00 0.02 0.21"}, "changes_of_bonds_with_those_moves": {"P#1–N#2": 0.44, "P#1–N#3": -0.51, "P#1–N#4": 0.11, "P#1–N#5": 0.66}, "by_method_cm⁻¹": {"r²SCAN": 823, "HSE06": 827, "PBEsol": 815, "RPBE": 821}, "methods'_range_as_%_of_their_mean": 1.5}, {"r²SCAN_wavenumber_cm⁻¹": 783, "degeneracy": 1, "lies": "in the gap between the host's phonon bands, from 735 to 854 cm⁻¹", "motion": "It's mostly a motion of other atoms, with under a tenth of its kinetic energy on P#1.", "shares_of_its_kinetic_energy": {"N#5": 0.36, "N#2": 0.25, "Si#8": 0.1, "Si#9": 0.09, "P#1": 0.04}, "moves_for_a_longest_of_1": {"P#1": "-0.09 -0.17 0.13", "N#2": "0.15 -0.55 -0.61", "N#3": "-0.10 0.20 -0.06", "N#4": "0.00 -0.21 -0.07", "N#5": "0.07 0.08 0.99", "Mg#6": "-0.04 0.06 0.14", "Si#8": "-0.03 0.37 0.03", "Si#9": "0.13 0.03 -0.33"}, "changes_of_bonds_with_those_moves": {"P#1–N#2": 0.33, "P#1–N#5": -0.29}}], "light_atoms_in_r²SCAN": [{"atom": "P#1", "neighbours_Å": {"N#2": 1.569, "N#3": 1.667, "N#4": 1.672, "N#5": 1.679}, "principal_axes": [{"axis": "0.01 0.66 -0.75", "force_constant_eV/Å²": 61.3, "own_wavenumber_cm⁻¹": 733, "quartiles_cm⁻¹": [370, 620, 910]}, {"axis": "0.04 -0.75 -0.66", "force_constant_eV/Å²": 43.0, "own_wavenumber_cm⁻¹": 615, "quartiles_cm⁻¹": [360, 550, 700]}, {"axis": "1.00 0.02 0.03", "force_constant_eV/Å²": 38.2, "own_wavenumber_cm⁻¹": 579, "quartiles_cm⁻¹": [330, 550, 680]}]}], "bonds_by_method_Å": {"P#1–N#2": {"r²SCAN": 1.569, "HSE06": 1.569, "PBEsol": 1.575, "RPBE": 1.576}}, "host_crystal": {"primitive_cell_Å": ["0.0000 0.0000 -2.9061", "3.8027 -6.5865 0.0000", "-7.6055 0.0000 0.0000"], "supercell_matrices": {"84 sites": [[2, 1, 0], [2, -1, -1], [-2, 0, -1]]}}, "run_times": ["r²SCAN relaxation, force constants and local modes, in VASP, in the small cell (84 atoms): 1,839 s on 16 vCPUs (AMD EPYC).", "HSE06 relaxation and displacements, in VASP, in the small cell (84 atoms): 1,797 s on 16 vCPUs (AMD EPYC).", "PBEsol relaxation and displacements, in VASP, in the small cell (84 atoms): 201 s on 16 vCPUs (AMD EPYC).", "RPBE relaxation and displacements, in VASP, in the small cell (84 atoms): 227 s on 16 vCPUs (Intel Xeon).", "r²SCAN single point at another spin, in VASP, in the small cell (84 atoms): 157 s on 16 vCPUs (Intel Xeon)."]}